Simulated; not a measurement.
{"material": "P6₃/mmc InGaO₃(10-12) on F-43m BP(110)", "family": "junctions of semiconductors and insulators", "design": {"substrate": "BP", "film": "InGaO3", "fit": 1}, "method": "One abrupt interface between two stoichiometric slabs in vacuum, at 0 K, with the film strained to the substrate. Indices are on the axes of each space group's standard setting. Each crystal was relaxed beforehand in r²SCAN+rVV10 in VASP. The learned potential PET-MAD ranked its faces and endings, and with D3 chose the arrangement, and but for magnetic metals and some other magnets set the film's thinning and inner displacements and each slab's far face, which DFT holds as they are. r²SCAN+rVV10 in our DFT code (PAW, 480 eV, dipole correction) relaxed up to 6 Å on each side of the interface, and the same atoms of each slab alone, for up to three pairs of endings. The values are those of the pair with the highest work of separation less the cost of its two cuts, which is the potential's less what the bare slabs gain in DFT. Band edges are those of the unstrained bulk crystals in HSE06, plus any spin–orbit shift from r²SCAN in VASP, lined up by the atoms' potentials in each slab's middle, and followed to the interface along any field there.", "check_against_measurements": {"summary": "The valence offsets were compared with published measurements on 103 pairs, whatever face was measured, and the conduction offsets on 40, many of them derived from measured gaps. They were 0.91 and 0.93 eV off (root mean square). Half of the valence offsets were within 0.38 eV, but 19 missed by over 1 eV, and the worst by 3.9 eV. Sorted afterwards, those with a face that is said to be made neutral by a partly filled plane, or with a warning of a field, did no better than predicting no change, and those with a gap of over 6 eV were about 1.2 eV off. The work and the dipole are unchecked. About a fifth of the library was added after this comparison: most of its magnets, ordered alloys and semimetals, every crystal of over 24 atoms, and those with Pr, Nd or a noble gas.", "properties": {"valence offset": {"bar": "missed, with a mean error in a change of 0.92 eV, against a bar of 0.35 and 1.76 for predicting no change", "least_change_taken_as_resolved": "0.95 eV"}, "conduction offset": {"bar": "missed, with a mean error in a change of 0.70 eV, against a bar of 0.35 and 1.42 for predicting no change", "least_change_taken_as_resolved": "0.95 eV"}}}, "known_limit": "Our DFT code often warns that a k-mesh, which is shifted off Γ, lacks the crystal's symmetry. For 107 bulk crystals with that warning, the HSE06 gaps were within 0.1 eV of VASP's. Its effect on the slabs is untested.", "warnings": ["Nothing tests how far the two crystals would react in time, or whether this interface could be grown. Other faces, endings or oxygen contents can give very different values."], "caution": "Some of these results are doubtful; see the notes after them.", "substrate": {"formula": "BP", "space_group": "F-43m", "lattice_lengths_A": [4.527, 4.527, 4.527], "face": "(110)", "cells_in_the_ending": 1, "outer_planes_before_relaxing": "BP, BP at 1.6 Å", "on_the_relaxed_bare_face": "each element's outermost atom lies at a depth of 0.0 Å for P and 0.5 Å for B", "hse06_gap_eV": 1.95, "r2scan_rvv10_gap_without_spin_orbit_coupling_eV": 1.38, "spin_orbit_coupling_included": false, "bare_ionisation_energy_eV": 6.09, "bare_electron_affinity_eV": 4.14}, "film": {"formula": "InGaO3", "space_group": "P6_3/mmc", "lattice_lengths_A": [3.322, 3.322, 12.027], "face": "(10-12)", "cells_in_the_ending": 1, "outer_planes_before_relaxing": "O₂, GaO at 0.9 Å, In₂ at 1.3 Å, GaO at 1.7 Å (the cut goes through a plane of O₄, and leaves it partly filled, with O₂)", "on_the_relaxed_bare_face": "each element's outermost atom lies at a depth of 0.0 Å for O, 0.9 Å for Ga and 1.1 Å for In", "note": "The lattice lengths are the unstrained crystal's, and the bare levels the strained film's.", "hse06_gap_eV": 3.3, "r2scan_rvv10_gap_without_spin_orbit_coupling_eV": 2.19, "spin_orbit_coupling_included": true, "bare_ionisation_energy_eV": 9.52, "bare_electron_affinity_eV": 6.22}, "fit": "1 cell of InGaO₃(10-12) on 3 of BP(110), with [1-210] along [1-10], in 43.5 Å² and 154 atoms; the film is strained by +1.9% and −3.6% in the plane and +1.1% along its normal", "values": {"valence_offset_eV": -3.24, "conduction_offset_eV": -1.89, "work_of_separation_J_per_m2": 2.45, "shortest_distance_across_A": 1.45, "interface_dipole_eV": 0.19, "alignment": "staggered (type II), with the lower conduction edge in InGaO₃ and the higher valence edge in BP"}, "standard_errors": {"valence_offset_eV": 0.2, "conduction_offset_eV": 0.2, "interface_dipole_eV": 0.2}, "definitions": {"valence_offset_eV": "The film's valence edge less the substrate's.", "conduction_offset_eV": "The film's conduction edge less the substrate's.", "work_of_separation_J_per_m2": "The energy to part the interface into two relaxed slabs, with the film still strained.", "shortest_distance_across_A": "The shortest distance between an atom of the substrate and one of the film.", "interface_dipole_eV": "How far joining raises the film's levels against the substrate's, from where a common vacuum level puts them.", "standard_errors": "Rough allowances for tied endings, a field in a slab, charge in r²SCAN's bands or a semimetal's gap on the k-mesh. They aren't statistical, and leave out the method's own error."}, "search": ["the learned potential PET-MAD, with D3's dispersion, relaxed 32 placings, and has a work of separation of 2.50 J/m² for this one", "BP ends, before relaxing and in one cell of its face, in BP, BP at 1.6 Å", "InGaO₃ ends, before relaxing and in one cell of its face, in O₂, GaO at 0.9 Å, In₂ at 1.3 Å, GaO at 1.7 Å (the cut goes through a plane of O₄, and leaves it partly filled, with O₂)"], "other_endings": [], "bonding": "shortest distance across 1.45 Å (O–B, the film's atom first); contacts within 1.17 times their covalent radii and 0.7 Å of both atoms' shortest: O–B 6.9 per nm² at 1.45–1.53 Å, Ga–P 2.3 per nm² at 2.47 Å, In–P 4.6 per nm² at 2.58–2.65 Å", "structure": {"cell_A": [[3.201, 0.0, 0.0], [0.0, 13.581, 0.0], [0.0, 0.0, 53.76]], "symbols": "B P B P B P B P B P B P B P B P B P B P B P B P B P B P B P B P B P B P B P B P B P B P B P B P B P B P B P B P B P B P B P B P B P B P B P B P B P B P B P B P B P B P O O Ga O In In O Ga O O O O Ga O In In O Ga O O O O Ga O In In O Ga O O O O Ga O In In O Ga O O O O Ga O In In O Ga O O O O Ga O In In O Ga O O O O Ga O In In O Ga O O", "substrate_atoms": 84, "positions_from_the_learned_potential_A": [[1.6, 2.03, 7.23], [0.0, 1.09, 6.76], [0.0, 0.0, 8.48], [1.6, 3.43, 8.5], [1.6, 2.26, 10.11], [0.0, 1.13, 10.1], [0.0, 0.0, 11.7], [1.6, 3.4, 11.7], [1.6, 2.26, 13.3], [0.0, 1.13, 13.3], [0.0, 0.0, 14.9], [1.6, 3.4, 14.9], [1.6, 2.26, 16.51], [0.0, 1.13, 16.51], [0.0, 0.0, 18.11], [1.6, 3.4, 18.11], [1.6, 2.26, 19.71], [0.0, 1.13, 19.71], [0.0, 0.0, 21.31], [1.6, 3.4, 21.31], [1.6, 2.27, 22.93], [0.0, 1.14, 22.91], [0.01, 0.03, 24.52], [1.6, 3.4, 24.55], [1.62, 2.28, 26.2], [0.0, 1.17, 26.12], [3.11, 0.0, 27.66], [1.71, 3.41, 27.86], [1.6, 6.56, 7.23], [0.0, 5.61, 6.76], [0.0, 4.53, 8.48], [1.6, 7.95, 8.5], [1.6, 6.79, 10.11], [0.0, 5.66, 10.1], [0.0, 4.53, 11.7], [1.6, 7.92, 11.7], [1.6, 6.79, 13.3], [0.0, 5.66, 13.3], [0.0, 4.53, 14.9], [1.6, 7.92, 14.9], [1.6, 6.79, 16.51], [0.0, 5.66, 16.51], [0.0, 4.53, 18.11], [1.6, 7.92, 18.11], [1.6, 6.79, 19.71], [0.0, 5.66, 19.71], [0.0, 4.53, 21.31], [1.6, 7.92, 21.31], [1.6, 6.77, 22.89], [3.2, 5.64, 22.91], [0.0, 4.52, 24.53], [1.6, 7.9, 24.46], [1.6, 6.76, 26.05], [0.01, 5.65, 26.12], [0.17, 4.58, 27.82], [1.59, 7.9, 27.58], [1.6, 11.08, 7.23], [0.0, 10.14, 6.76], [0.0, 9.06, 8.48], [1.6, 12.48, 8.5], [1.6, 11.32, 10.11], [0.0, 10.18, 10.1], [0.0, 9.05, 11.7], [1.6, 12.45, 11.7], [1.6, 11.32, 13.3], [0.0, 10.19, 13.3], [0.0, 9.05, 14.9], [1.6, 12.45, 14.9], [1.6, 11.32, 16.51], [0.0, 10.19, 16.51], [0.0, 9.05, 18.11], [1.6, 12.45, 18.11], [1.6, 11.32, 19.71], [0.0, 10.19, 19.71], [0.0, 9.05, 21.31], [1.6, 12.45, 21.31], [1.6, 11.33, 22.9], [3.2, 10.19, 22.89], [3.19, 9.03, 24.47], [1.6, 12.47, 24.5], [1.57, 11.28, 26.06], [3.18, 10.19, 26.02], [3.13, 9.06, 27.58], [1.53, 12.44, 27.6], [2.76, 6.88, 47.0], [2.76, 10.97, 46.8], [1.16, 11.21, 46.06], [1.16, 2.2, 46.19], [1.16, 7.32, 45.9], [2.76, 0.93, 45.53], [1.16, 13.05, 45.37], [1.17, 3.68, 45.06], [1.16, 5.42, 44.51], [1.17, 10.16, 44.45], [2.77, 3.12, 44.26], [2.77, 7.86, 44.37], [2.77, 9.65, 43.59], [2.77, 0.68, 43.38], [2.77, 6.14, 43.11], [1.16, 12.83, 43.07], [2.77, 11.46, 42.67], [2.77, 2.46, 42.49], [2.77, 4.29, 41.83], [2.77, 8.84, 41.82], [1.17, 2.05, 41.66], [1.17, 6.6, 41.75], [1.17, 8.41, 40.91], [1.17, 12.99, 40.87], [1.17, 4.8, 40.45], [2.77, 11.59, 40.45], [1.16, 10.2, 40.04], [1.17, 1.2, 40.0], [1.17, 3.01, 39.18], [1.17, 7.58, 39.19], [2.77, 0.76, 39.1], [2.77, 5.34, 39.09], [2.77, 7.15, 38.28], [2.77, 11.73, 38.24], [2.77, 3.54, 37.82], [1.17, 10.33, 37.83], [2.77, 8.93, 37.41], [2.77, 13.52, 37.38], [2.77, 1.74, 36.56], [2.77, 6.32, 36.57], [1.17, 13.08, 36.47], [1.17, 4.07, 36.46], [1.17, 5.89, 35.66], [1.17, 10.47, 35.62], [1.17, 2.27, 35.2], [2.77, 9.07, 35.2], [1.16, 7.67, 34.79], [1.17, 12.25, 34.75], [1.22, 0.47, 33.94], [1.11, 5.13, 33.84], [2.77, 11.8, 33.88], [2.76, 2.84, 33.79], [2.73, 4.58, 32.92], [2.73, 9.16, 32.98], [2.84, 1.0, 32.61], [1.05, 7.65, 32.66], [2.6, 6.32, 31.98], [2.86, 10.96, 32.22], [2.94, 12.77, 31.42], [2.86, 3.77, 31.11], [1.28, 10.7, 31.24], [1.27, 1.49, 31.24], [1.28, 3.08, 30.25], [0.82, 7.99, 30.53], [1.37, 13.21, 30.06], [2.2, 6.56, 29.81], [0.46, 5.35, 29.05], [1.33, 9.6, 29.79], [2.95, 9.89, 28.86], [3.05, 0.67, 28.95]], "relaxed_positions_A": [[1.6, 2.03, 7.23], [0.0, 1.09, 6.76], [0.0, 0.0, 8.48], [1.6, 3.43, 8.5], [1.6, 2.26, 10.11], [0.0, 1.13, 10.1], [0.0, 0.0, 11.7], [1.6, 3.4, 11.7], [1.6, 2.26, 13.3], [0.0, 1.13, 13.3], [0.0, 0.0, 14.9], [1.6, 3.4, 14.9], [1.6, 2.26, 16.51], [0.0, 1.13, 16.51], [0.0, 0.0, 18.11], [1.6, 3.4, 18.11], [1.6, 2.26, 19.71], [0.0, 1.13, 19.71], [0.0, 0.0, 21.31], [1.6, 3.4, 21.31], [1.6, 2.27, 22.93], [-0.0, 1.14, 22.91], [0.0, 0.02, 24.52], [1.6, 3.4, 24.56], [1.62, 2.28, 26.2], [0.0, 1.16, 26.13], [3.11, 0.01, 27.69], [1.69, 3.42, 27.86], [1.6, 6.56, 7.23], [0.0, 5.61, 6.76], [0.0, 4.53, 8.48], [1.6, 7.95, 8.5], [1.6, 6.79, 10.11], [0.0, 5.66, 10.1], [0.0, 4.53, 11.7], [1.6, 7.92, 11.7], [1.6, 6.79, 13.3], [0.0, 5.66, 13.3], [0.0, 4.53, 14.9], [1.6, 7.92, 14.9], [1.6, 6.79, 16.51], [0.0, 5.66, 16.51], [0.0, 4.53, 18.11], [1.6, 7.92, 18.11], [1.6, 6.79, 19.71], [0.0, 5.66, 19.71], [0.0, 4.53, 21.31], [1.6, 7.92, 21.31], [1.6, 6.77, 22.89], [3.2, 5.64, 22.91], [0.0, 4.52, 24.53], [1.6, 7.9, 24.47], [1.6, 6.76, 26.05], [0.01, 5.64, 26.13], [0.15, 4.59, 27.85], [1.61, 7.91, 27.6], [1.6, 11.08, 7.23], [0.0, 10.14, 6.76], [0.0, 9.06, 8.48], [1.6, 12.48, 8.5], [1.6, 11.32, 10.11], [0.0, 10.18, 10.1], [0.0, 9.05, 11.7], [1.6, 12.45, 11.7], [1.6, 11.32, 13.3], [0.0, 10.19, 13.3], [0.0, 9.05, 14.9], [1.6, 12.45, 14.9], [1.6, 11.32, 16.51], [0.0, 10.19, 16.51], [0.0, 9.05, 18.11], [1.6, 12.45, 18.11], [1.6, 11.32, 19.71], [0.0, 10.19, 19.71], [0.0, 9.05, 21.31], [1.6, 12.45, 21.31], [1.6, 11.33, 22.91], [3.2, 10.19, 22.9], [3.2, 9.03, 24.47], [1.6, 12.47, 24.51], [1.58, 11.28, 26.06], [3.19, 10.18, 26.03], [3.14, 9.07, 27.61], [1.52, 12.44, 27.62], [2.76, 6.88, 47.03], [2.76, 10.98, 46.83], [1.16, 11.22, 46.09], [1.16, 2.2, 46.22], [1.16, 7.32, 45.93], [2.76, 0.93, 45.55], [1.16, 13.05, 45.39], [1.16, 3.69, 45.09], [1.16, 5.43, 44.54], [1.16, 10.16, 44.47], [2.76, 3.12, 44.28], [2.76, 7.87, 44.39], [2.76, 9.65, 43.61], [2.76, 0.68, 43.4], [2.76, 6.14, 43.14], [1.16, 12.84, 43.09], [2.76, 11.47, 42.69], [2.76, 2.47, 42.52], [2.76, 4.29, 41.85], [2.77, 8.85, 41.85], [1.16, 2.05, 41.68], [1.16, 6.6, 41.77], [1.17, 8.42, 40.93], [1.16, 13.0, 40.89], [1.17, 4.8, 40.47], [2.76, 11.6, 40.48], [1.16, 10.2, 40.06], [1.16, 1.2, 40.03], [1.17, 3.01, 39.21], [1.17, 7.59, 39.22], [2.76, 0.76, 39.12], [2.77, 5.34, 39.11], [2.77, 7.15, 38.31], [2.76, 11.73, 38.27], [2.77, 3.54, 37.85], [1.16, 10.33, 37.85], [2.76, 8.94, 37.44], [2.76, 13.52, 37.4], [2.77, 1.75, 36.58], [2.77, 6.32, 36.59], [1.16, 13.08, 36.5], [1.17, 4.07, 36.49], [1.17, 5.89, 35.68], [1.16, 10.47, 35.64], [1.17, 2.28, 35.22], [2.76, 9.07, 35.23], [1.16, 7.67, 34.82], [1.16, 12.25, 34.78], [1.22, 0.47, 33.99], [1.12, 5.12, 33.9], [2.77, 11.8, 33.93], [2.76, 2.85, 33.84], [2.73, 4.6, 32.94], [2.73, 9.18, 33.03], [2.85, 1.02, 32.63], [1.05, 7.69, 32.66], [2.59, 6.33, 32.02], [2.87, 10.99, 32.25], [2.95, 12.78, 31.46], [2.89, 3.78, 31.18], [1.28, 10.69, 31.29], [1.28, 1.51, 31.28], [1.31, 3.1, 30.28], [0.81, 8.03, 30.56], [1.38, 13.24, 30.07], [2.16, 6.58, 29.82], [0.42, 5.38, 29.06], [1.33, 9.64, 29.8], [2.95, 9.92, 28.87], [3.05, 0.71, 28.96]], "largest_force_eV_per_A": 0.015}, "notes_on_the_results": {"warnings": ["Alone, the slab of InGaO₃ has states deep in its gap, as a face that isn't fully reconstructed does. Its bare levels, the dipole and the work may therefore be far from a real surface's, and so may the line-up where the crystals hardly bond.", "In r²SCAN's narrower gaps the two crystals' bands overlap, so charge that passes between them may make the offsets too small."]}, "run_times": ["structure search with the learned potential PET-MAD and D3 (154 atoms): 379 s on 16 vCPUs (AMD EPYC).", "r²SCAN+rVV10 potentials and edges of a bulk crystal in our DFT code, 2 runs (2 to 10 atoms): 6 s each on 16 vCPUs (AMD EPYC, Intel Xeon).", "HSE06 band edges of a bulk crystal in our DFT code, 2 runs (2 to 10 atoms): 7 to 8 s each on 16 vCPUs (AMD EPYC, Intel Xeon).", "r²SCAN+rVV10 relaxation of a slab in our DFT code, 3 runs (70 to 154 atoms): 50 to 333 s each on 16 vCPUs (AMD EPYC, Intel Xeon).", "r²SCAN+rVV10 single point of a slab in our DFT code, 3 runs (70 to 154 atoms): 39 to 113 s each on 16 vCPUs (AMD EPYC, Intel Xeon)."]}